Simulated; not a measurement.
{"formula": "RhSi3P3", "space_group": "P2_1", "property": "surface energy and band edges", "of": {"face": "(0 1 0)", "terminations": ["half a plane of Si, with P at 1.10 Å beneath it as cut", "half a plane of Si, with 2 Si at 0.42 Å beneath it as cut"]}, "method": {"name": "r²SCAN on a slab", "program": "dft"}, "notes": ["The cut leaves half of one plane on each side, and a face that ends in a whole plane can have very different values.", "The slab's two sides differ, so its energy and stress are their means, and any pair of numbers is in the order of the terminations.", "The slab is bare and stoichiometric. A learned potential (PET-OMat) chose its cut.", "The remaining notes are on the crystal's structure and ground state.", "The gap in r²SCAN is typically 20 to 30% too narrow, by our tests."], "caution": "Some of these results are doubtful; see the notes after them.", "structure": {"cell": {"a": 6.065, "b": 5.865, "c": 13.061, "beta": 90.02}, "sites": [["Rh", "2a", 0.012, 0, 0.3795], ["Rh", "2a", 0.4849, 0.0705, 0.8796], ["Si", "2a", 0.0626, 0.531, 0.9299], ["Si", "2a", 0.0849, 0.3751, 0.4515], ["Si", "2a", 0.1604, 0.5019, 0.1821], ["Si", "2a", 0.3739, 0.9655, 0.715], ["Si", "2a", 0.3719, 0.9456, 0.4279], ["Si", "2a", 0.4683, 0.9487, 0.1727], ["P", "2a", 0.0305, 0.1123, 0.6747], ["P", "2a", 0.1133, 0.1436, 0.9267], ["P", "2a", 0.1304, 0.1136, 0.2111], ["P", "2a", 0.3589, 0.5785, 0.6814], ["P", "2a", 0.4034, 0.6869, 0.9476], ["P", "2a", 0.4386, 0.5535, 0.4301]], "relaxed_in": "r²SCAN", "starting_structure": "a guess, made by putting other elements into another crystal's structure, and relaxing or resizing it with learned potentials", "slab": {"atoms": 168, "thickness_A": 17.6, "surface_cell": {"a": 12.13, "b": 13.06, "gamma": 90.0}}}, "values": {"mean_surface_energy_J_per_m2": null, "ionisation_energy_eV": null, "electron_affinity_eV": null}, "ground_state": {"method": "r²SCAN", "program": "dft", "energy_above_hull_meV_per_atom": 26, "magnetic_order": "none"}, "notes_on_the_results": {"notes": ["As cut, the slab has an electric field inside, from a polar cut or from charge that passes between its sides, and it wasn't relaxed. Another termination of this face needn't have one. Such a field tilts a slab's levels, and makes its energy depend on its thickness. So its figures are unreliable, and none is given as a value.", "The cut breaks 6.3 Si–P (2.27 to 2.40 Å), 2.5 Rh–P (2.40 to 2.47 Å) and 2.5 Rh–Si (2.34 to 2.43 Å) bonds per nm², for the two new faces together.", "The remaining notes are on the crystal's structure and ground state.", "The crystal lies 26 meV per atom above another structure of this formula, one from our own calculations in space group Cm."], "on_the_method": {"known_error": "None applies, since it gives no value."}}, "run_times": {"this_property": ["The learned potential PET-OMat, first guess at the structure, which DFT may not use (28 atoms): 13 s on 4 vCPUs (Intel Xeon).", "The learned potential PET-OMat, screening and relaxations of candidate slabs, 5 runs (at most 128 atoms): from 83 s (1 face) to 12 min (13 faces) on 16 vCPUs (AMD EPYC), summing to 24 min.", "r²SCAN relaxation in a fixed cell, 10 runs (cell with vacuum): from 14 s (28 atoms, 9 k-points, 6 steps) to 8.7 min (168 atoms, 14 k-points, 10 steps) on 16 vCPUs (AMD EPYC), summing to 21 min.", "r²SCAN single point, 5 runs (28 atoms): from 15 s (6 k-points, cell with vacuum) to 31 s (40 k-points) on 4 vCPUs (AMD EPYC), summing to 2.0 min.", "r²SCAN single point, 25 runs: from 12 s (28 atoms, 70 k-points) to 8.7 min (168 atoms, 30 k-points, cell with vacuum) on 16 vCPUs (AMD EPYC), summing to 55 min.", "r²SCAN single point with band energies, 3 runs (cell with vacuum): from 56 s (56 atoms, 16 k-points, bands at 22 k-points) to 12 min (168 atoms, 30 k-points, bands at 14 k-points) on 16 vCPUs (AMD EPYC), summing to 15 min.", "r²SCAN single point with band energies, 2 runs (28 atoms, bands at 1 k-point): 20 s (18 k-points) and 25 s (36 k-points) on 4 vCPUs (AMD EPYC).", "HSE06 single point with band energies (28 atoms, 36 k-points, bands at 7 k-points): 43 s on 32 vCPUs (AMD EPYC).", "HSE06 single point, 4 runs (cell with vacuum): from 27 s (28 atoms, 6 k-points) to 10 min (112 atoms, 4 k-points) on 16 vCPUs (AMD EPYC), summing to 15 min.", "Together these used 35 vCPU-hours.", "These runs were for 6 cuts of its faces together."]}}